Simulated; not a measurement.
{"material": "P-3m1 SnS₂(0001) on Fm-3m Mg₂Si(110)", "family": "junctions of semiconductors and insulators", "design": {"substrate": "Mg2Si", "film": "SnS2", "fit": 1}, "method": "One abrupt interface between two stoichiometric slabs in vacuum, at 0 K, with the film strained to the substrate. Indices are on the axes of each space group's standard setting. Each crystal was relaxed beforehand in r²SCAN+rVV10 in VASP. The learned potential PET-MAD ranked its faces and endings, and with D3 chose the arrangement, and but for magnetic metals and some other magnets set the film's thinning and inner displacements and each slab's far face, which DFT holds as they are. r²SCAN+rVV10 in our DFT code (PAW, 480 eV, dipole correction) relaxed up to 6 Å on each side of the interface, and the same atoms of each slab alone, for up to three pairs of endings. The values are those of the pair with the highest work of separation less the cost of its two cuts, which is the potential's less what the bare slabs gain in DFT. Band edges are those of the unstrained bulk crystals in HSE06, plus any spin–orbit shift from r²SCAN in VASP, lined up by the atoms' potentials in each slab's middle, and followed to the interface along any field there.", "check_against_measurements": {"summary": "The valence offsets were compared with published measurements on 103 pairs, whatever face was measured, and the conduction offsets on 40, many of them derived from measured gaps. They were 0.91 and 0.93 eV off (root mean square). Half of the valence offsets were within 0.38 eV, but 19 missed by over 1 eV, and the worst by 3.9 eV. Sorted afterwards, those with a face that is said to be made neutral by a partly filled plane, or with a warning of a field, did no better than predicting no change, and those with a gap of over 6 eV were about 1.2 eV off. The work and the dipole are unchecked. About a fifth of the library was added after this comparison: most of its magnets, ordered alloys and semimetals, every crystal of over 24 atoms, and those with Pr, Nd or a noble gas.", "properties": {"valence offset": {"bar": "missed, with a mean error in a change of 0.92 eV, against a bar of 0.35 and 1.76 for predicting no change", "least_change_taken_as_resolved": "0.95 eV"}, "conduction offset": {"bar": "missed, with a mean error in a change of 0.70 eV, against a bar of 0.35 and 1.42 for predicting no change", "least_change_taken_as_resolved": "0.95 eV"}}}, "known_limit": "Our DFT code often warns that a k-mesh, which is shifted off Γ, lacks the crystal's symmetry. For 107 bulk crystals with that warning, the HSE06 gaps were within 0.1 eV of VASP's. Its effect on the slabs is untested.", "warnings": ["Nothing tests how far the two crystals would react in time, or whether this interface could be grown. Other faces, endings or oxygen contents can give very different values."], "caution": "Some of these results are doubtful; see the notes after them.", "substrate": {"formula": "Mg2Si", "space_group": "Fm-3m", "lattice_lengths_A": [6.322, 6.322, 6.322], "face": "(110)", "cells_in_the_ending": 1, "outer_planes_before_relaxing": "Mg₂Si, Mg₂Si at 2.2 Å", "on_the_relaxed_bare_face": "each element's outermost atom lies at a depth of 0.0 Å for Si and 0.1 Å for Mg", "hse06_gap_eV": 0.54, "r2scan_rvv10_gap_without_spin_orbit_coupling_eV": 0.4, "spin_orbit_coupling_included": false, "bare_ionisation_energy_eV": 4.21, "bare_electron_affinity_eV": 3.67}, "film": {"formula": "SnS2", "space_group": "P-3m1", "lattice_lengths_A": [3.664, 3.664, 5.928], "face": "(0001)", "cells_in_the_ending": 1, "outer_planes_before_relaxing": "S, Sn at 1.5 Å, S at 2.9 Å", "on_the_relaxed_bare_face": "each element's outermost atom lies at a depth of 0.0 Å for S and 1.5 Å for Sn", "note": "The lattice lengths are the unstrained crystal's, and the bare levels the strained film's.", "hse06_gap_eV": 2.28, "r2scan_rvv10_gap_without_spin_orbit_coupling_eV": 1.69, "spin_orbit_coupling_included": true, "bare_ionisation_energy_eV": 7.26, "bare_electron_affinity_eV": 4.98}, "fit": "10 cells of SnS₂(0001) on 4 of Mg₂Si(110), with [1-100] along [001], in 113.0 Å² and 240 atoms; the film is strained by −0.4% and −2.4% in the plane and +1.2% along its normal", "values": {"valence_offset_eV": -1.59, "conduction_offset_eV": 0.16, "work_of_separation_J_per_m2": 0.89, "shortest_distance_across_A": 2.17, "interface_dipole_eV": 1.46, "alignment": "straddling (type I), with the lower conduction edge in Mg₂Si and the higher valence edge in Mg₂Si"}, "standard_errors": {}, "definitions": {"valence_offset_eV": "The film's valence edge less the substrate's.", "conduction_offset_eV": "The film's conduction edge less the substrate's.", "work_of_separation_J_per_m2": "The energy to part the interface into two relaxed slabs, with the film still strained.", "shortest_distance_across_A": "The shortest distance between an atom of the substrate and one of the film.", "interface_dipole_eV": "How far joining raises the film's levels against the substrate's, from where a common vacuum level puts them."}, "search": ["the learned potential PET-MAD, with D3's dispersion, relaxed 32 placings, and has a work of separation of 1.12 J/m² for this one", "Mg₂Si ends, before relaxing and in one cell of its face, in Mg₂Si, Mg₂Si at 2.2 Å", "SnS₂ ends, before relaxing and in one cell of its face, in S, Sn at 1.5 Å, S at 2.9 Å"], "other_endings": [], "bonding": "shortest distance across 2.17 Å (S–Si, the film's atom first); contacts within 1.17 times their covalent radii and 0.7 Å of both atoms' shortest: S–Si 3.5 per nm² at 2.17–2.23 Å, S–Mg 15.0 per nm² at 2.45–2.86 Å", "structure": {"cell_A": [[0.0, 6.322, 0.0], [-17.881, 0.0, 0.0], [0.0, 0.0, 57.6]], "symbols": "Mg Mg Si Mg Mg Si Mg Mg Si Mg Mg Si Mg Mg Si Mg Mg Si Mg Mg Si Mg Mg Si Mg Mg Si Mg Mg Si Mg Mg Si Mg Mg Si Mg Mg Si Mg Mg Si Mg Mg Si Mg Mg Si Mg Mg Si Mg Mg Si Mg Mg Si Mg Mg Si Mg Mg Si Mg Mg Si Mg Mg Si Mg Mg Si Mg Mg Si Mg Mg Si Mg Mg Si Mg Mg Si Mg Mg Si Mg Mg Si Mg Mg Si Mg Mg Si Mg Mg Si Mg Mg Si Mg Mg Si Mg Mg Si Mg Mg Si Mg Mg Si Mg Mg Si Mg Mg Si S Sn S S Sn S S Sn S S Sn S S Sn S S Sn S S Sn S S Sn S S Sn S S Sn S S Sn S S Sn S S Sn S S Sn S S Sn S S Sn S S Sn S S Sn S S Sn S S Sn S S Sn S S Sn S S Sn S S Sn S S Sn S S Sn S S Sn S S Sn S S Sn S S Sn S S Sn S S Sn S S Sn S S Sn S S Sn S S Sn S S Sn S S Sn S S Sn S S Sn S", "substrate_atoms": 120, "positions_from_the_learned_potential_A": [[-13.41, 4.61, 7.36], [-13.41, 1.7, 7.35], [-11.18, 3.16, 7.24], [-11.17, 1.61, 9.47], [-11.17, 4.72, 9.47], [-13.41, 0.0, 9.45], [-13.41, 4.74, 11.73], [-13.41, 1.58, 11.73], [-11.18, 3.16, 11.73], [-11.18, 1.58, 13.96], [-11.18, 4.74, 13.96], [-13.41, 0.0, 13.96], [-13.41, 4.74, 16.2], [-13.41, 1.58, 16.2], [-11.18, 3.16, 16.2], [-11.18, 1.58, 18.43], [-11.18, 4.74, 18.43], [-13.41, 0.0, 18.43], [-13.41, 4.74, 20.67], [-13.41, 1.58, 20.67], [-11.18, 3.16, 20.67], [-11.2, 1.57, 22.87], [-11.19, 4.75, 22.87], [-13.43, 6.32, 22.9], [-13.41, 4.67, 25.1], [-13.39, 1.62, 25.11], [-11.18, 3.16, 25.02], [-11.21, 1.65, 27.34], [-11.16, 4.78, 27.21], [-13.48, 6.3, 27.15], [-8.94, 4.61, 7.36], [-8.94, 1.7, 7.35], [-6.71, 3.16, 7.24], [-6.7, 1.61, 9.47], [-6.7, 4.72, 9.47], [-8.94, 0.0, 9.45], [-8.94, 4.74, 11.73], [-8.94, 1.58, 11.73], [-6.71, 3.16, 11.73], [-6.71, 1.58, 13.96], [-6.71, 4.74, 13.96], [-8.94, 0.0, 13.96], [-8.94, 4.74, 16.2], [-8.94, 1.58, 16.2], [-6.71, 3.16, 16.2], [-6.71, 1.58, 18.43], [-6.71, 4.74, 18.43], [-8.94, 0.0, 18.43], [-8.94, 4.74, 20.67], [-8.94, 1.58, 20.67], [-6.71, 3.16, 20.67], [-6.7, 1.58, 22.88], [-6.7, 4.75, 22.88], [-8.94, 0.0, 22.85], [-8.92, 4.7, 25.01], [-8.92, 1.69, 24.98], [-6.7, 3.18, 25.08], [-6.75, 1.52, 27.29], [-6.72, 4.73, 27.38], [-9.1, 0.07, 26.95], [-4.47, 4.61, 7.36], [-4.47, 1.7, 7.35], [-2.24, 3.16, 7.24], [-2.23, 1.61, 9.47], [-2.23, 4.72, 9.47], [-4.47, 0.0, 9.45], [-4.47, 4.74, 11.73], [-4.47, 1.58, 11.73], [-2.24, 3.16, 11.73], [-2.24, 1.58, 13.96], [-2.24, 4.74, 13.96], [-4.47, 0.0, 13.96], [-4.47, 4.74, 16.2], [-4.47, 1.58, 16.2], [-2.24, 3.16, 16.2], [-2.24, 1.58, 18.43], [-2.24, 4.74, 18.43], [-4.47, 0.0, 18.43], [-4.47, 4.74, 20.67], [-4.47, 1.58, 20.67], [-2.24, 3.16, 20.67], [-2.22, 1.57, 22.89], [-2.23, 4.74, 22.9], [-4.46, 0.0, 22.9], [-4.48, 4.67, 25.07], [-4.49, 1.66, 25.07], [-2.24, 3.15, 25.08], [-2.22, 1.58, 27.34], [-2.24, 4.76, 27.29], [-4.45, 6.31, 27.14], [-0.0, 4.61, 7.36], [-0.0, 1.7, 7.35], [-15.65, 3.16, 7.24], [-15.64, 1.61, 9.47], [-15.64, 4.72, 9.47], [-17.88, 0.0, 9.45], [0.0, 4.74, 11.73], [0.0, 1.58, 11.73], [-15.65, 3.16, 11.73], [-15.65, 1.58, 13.96], [-15.65, 4.74, 13.96], [0.0, 0.0, 13.96], [0.0, 4.74, 16.2], [0.0, 1.58, 16.2], [-15.65, 3.16, 16.2], [-15.65, 1.58, 18.43], [-15.65, 4.74, 18.43], [0.0, 0.0, 18.43], [0.0, 4.74, 20.67], [0.0, 1.58, 20.67], [-15.65, 3.16, 20.67], [-15.65, 1.58, 22.93], [-15.65, 4.73, 22.93], [-17.87, 6.31, 22.91], [-0.01, 4.67, 25.11], [-0.01, 1.62, 25.12], [-15.65, 3.14, 25.2], [-15.63, 1.61, 27.58], [-15.65, 4.67, 27.54], [-17.82, 6.3, 27.16], [-6.57, 5.23, 50.36], [-4.79, 4.18, 48.88], [-4.79, 6.29, 47.4], [-6.58, 5.21, 44.38], [-4.79, 4.15, 42.9], [-4.79, 6.26, 41.41], [-6.58, 5.21, 38.38], [-4.79, 4.15, 36.9], [-4.79, 6.26, 35.42], [-6.48, 5.11, 32.52], [-4.8, 4.12, 30.91], [-4.79, 6.24, 29.27], [-10.15, 5.23, 50.36], [-8.36, 4.18, 48.88], [-8.36, 6.29, 47.4], [-10.15, 5.21, 44.38], [-8.37, 4.15, 42.9], [-8.37, 6.26, 41.41], [-10.15, 5.21, 38.38], [-8.37, 4.15, 36.9], [-8.37, 6.26, 35.42], [-10.31, 5.14, 32.48], [-8.38, 4.14, 31.03], [-8.04, 6.26, 28.83], [-8.36, 2.07, 50.36], [-6.57, 1.02, 48.88], [-6.58, 3.12, 47.4], [-8.37, 2.05, 44.38], [-6.58, 0.99, 42.9], [-6.58, 3.1, 41.41], [-8.37, 2.05, 38.38], [-6.58, 0.99, 36.9], [-6.58, 3.1, 35.42], [-8.45, 2.08, 32.61], [-6.63, 0.99, 31.23], [-6.43, 3.07, 29.15], [-13.73, 5.23, 50.36], [-11.94, 4.18, 48.88], [-11.94, 6.29, 47.4], [-13.73, 5.21, 44.38], [-11.94, 4.15, 42.9], [-11.94, 6.26, 41.41], [-13.73, 5.21, 38.38], [-11.94, 4.15, 36.9], [-11.94, 6.26, 35.42], [-13.71, 5.17, 32.39], [-11.92, 4.09, 30.83], [-12.25, 0.02, 29.0], [-11.94, 2.07, 50.36], [-10.15, 1.02, 48.88], [-10.15, 3.12, 47.4], [-11.94, 2.05, 44.38], [-10.15, 0.99, 42.9], [-10.15, 3.1, 41.41], [-11.94, 2.05, 38.38], [-10.15, 0.99, 36.9], [-10.15, 3.1, 35.42], [-11.97, 2.08, 32.36], [-10.07, 0.93, 31.0], [-10.32, 3.28, 28.96], [-17.3, 5.23, 50.36], [-15.51, 4.18, 48.88], [-15.52, 6.29, 47.4], [-17.31, 5.21, 44.38], [-15.52, 4.15, 42.9], [-15.52, 6.26, 41.41], [-17.31, 5.21, 38.38], [-15.52, 4.15, 36.9], [-15.52, 6.26, 35.42], [-17.33, 5.16, 32.46], [-15.52, 4.08, 31.04], [-15.58, 6.28, 29.53], [-15.51, 2.07, 50.36], [-13.73, 1.02, 48.88], [-13.73, 3.12, 47.4], [-15.52, 2.05, 44.38], [-13.73, 0.99, 42.9], [-13.73, 3.1, 41.41], [-15.52, 2.05, 38.38], [-13.73, 0.99, 36.9], [-13.73, 3.1, 35.42], [-15.5, 2.02, 32.5], [-13.74, 0.98, 31.02], [-13.92, 3.12, 29.22], [-3.0, 5.23, 50.36], [-1.21, 4.18, 48.88], [-1.21, 6.29, 47.4], [-3.0, 5.21, 44.38], [-1.21, 4.15, 42.9], [-1.21, 6.26, 41.41], [-3.0, 5.21, 38.38], [-1.21, 4.15, 36.9], [-1.21, 6.26, 35.42], [-2.97, 5.1, 32.41], [-1.2, 4.1, 30.88], [-1.07, 0.01, 29.08], [-1.21, 2.07, 50.36], [-17.3, 1.02, 48.88], [-17.3, 3.12, 47.4], [-1.21, 2.05, 44.38], [-17.31, 0.99, 42.9], [-17.31, 3.1, 41.41], [-1.21, 2.05, 38.38], [-17.31, 0.99, 36.9], [-17.31, 3.1, 35.42], [-1.16, 2.12, 32.48], [-17.32, 0.97, 31.1], [-17.18, 3.13, 29.23], [-4.79, 2.07, 50.36], [-3.0, 1.02, 48.88], [-3.0, 3.12, 47.4], [-4.79, 2.05, 44.38], [-3.0, 0.99, 42.9], [-3.0, 3.1, 41.41], [-4.79, 2.05, 38.38], [-3.0, 0.99, 36.9], [-3.0, 3.1, 35.42], [-4.75, 2.12, 32.5], [-3.01, 0.97, 31.07], [-2.91, 3.2, 29.11]], "relaxed_positions_A": [[-13.41, 4.61, 7.36], [-13.41, 1.7, 7.35], [-11.18, 3.16, 7.24], [-11.17, 1.61, 9.47], [-11.17, 4.72, 9.47], [-13.41, 0.0, 9.45], [-13.41, 4.74, 11.73], [-13.41, 1.58, 11.73], [-11.18, 3.16, 11.73], [-11.18, 1.58, 13.96], [-11.18, 4.74, 13.96], [-13.41, 0.0, 13.96], [-13.41, 4.74, 16.2], [-13.41, 1.58, 16.2], [-11.18, 3.16, 16.2], [-11.18, 1.58, 18.43], [-11.18, 4.74, 18.43], [-13.41, 0.0, 18.43], [-13.41, 4.74, 20.67], [-13.41, 1.58, 20.67], [-11.18, 3.16, 20.67], [-11.2, 1.57, 22.87], [-11.2, 4.76, 22.88], [-13.43, 6.32, 22.9], [-13.41, 4.68, 25.09], [-13.39, 1.61, 25.11], [-11.19, 3.16, 25.06], [-11.21, 1.67, 27.4], [-11.15, 4.77, 27.25], [-13.52, 6.29, 27.21], [-8.94, 4.61, 7.36], [-8.94, 1.7, 7.35], [-6.71, 3.16, 7.24], [-6.7, 1.61, 9.47], [-6.7, 4.72, 9.47], [-8.94, 0.0, 9.45], [-8.94, 4.74, 11.73], [-8.94, 1.58, 11.73], [-6.71, 3.16, 11.73], [-6.71, 1.58, 13.96], [-6.71, 4.74, 13.96], [-8.94, 0.0, 13.96], [-8.94, 4.74, 16.2], [-8.94, 1.58, 16.2], [-6.71, 3.16, 16.2], [-6.71, 1.58, 18.43], [-6.71, 4.74, 18.43], [-8.94, 0.0, 18.43], [-8.94, 4.74, 20.67], [-8.94, 1.58, 20.67], [-6.71, 3.16, 20.67], [-6.7, 1.57, 22.88], [-6.7, 4.75, 22.88], [-8.95, 0.01, 22.85], [-8.93, 4.71, 25.02], [-8.93, 1.68, 25.0], [-6.71, 3.17, 25.1], [-6.73, 1.51, 27.32], [-6.7, 4.69, 27.38], [-9.13, 0.08, 26.99], [-4.47, 4.61, 7.36], [-4.47, 1.7, 7.35], [-2.24, 3.16, 7.24], [-2.23, 1.61, 9.47], [-2.23, 4.72, 9.47], [-4.47, 0.0, 9.45], [-4.47, 4.74, 11.73], [-4.47, 1.58, 11.73], [-2.24, 3.16, 11.73], [-2.24, 1.58, 13.96], [-2.24, 4.74, 13.96], [-4.47, 0.0, 13.96], [-4.47, 4.74, 16.2], [-4.47, 1.58, 16.2], [-2.24, 3.16, 16.2], [-2.24, 1.58, 18.43], [-2.24, 4.74, 18.43], [-4.47, 0.0, 18.43], [-4.47, 4.74, 20.67], [-4.47, 1.58, 20.67], [-2.24, 3.16, 20.67], [-2.23, 1.57, 22.9], [-2.23, 4.74, 22.91], [-4.46, 0.01, 22.93], [-4.49, 4.66, 25.09], [-4.49, 1.64, 25.11], [-2.24, 3.16, 25.14], [-2.27, 1.57, 27.39], [-2.25, 4.75, 27.39], [-4.47, 6.28, 27.19], [-0.0, 4.61, 7.36], [-0.0, 1.7, 7.35], [-15.65, 3.16, 7.24], [-15.64, 1.61, 9.47], [-15.64, 4.72, 9.47], [-17.88, 0.0, 9.45], [0.0, 4.74, 11.73], [0.0, 1.58, 11.73], [-15.65, 3.16, 11.73], [-15.65, 1.58, 13.96], [-15.65, 4.74, 13.96], [0.0, 0.0, 13.96], [0.0, 4.74, 16.2], [0.0, 1.58, 16.2], [-15.65, 3.16, 16.2], [-15.65, 1.58, 18.43], [-15.65, 4.74, 18.43], [0.0, 0.0, 18.43], [0.0, 4.74, 20.67], [0.0, 1.58, 20.67], [-15.65, 3.16, 20.67], [-15.65, 1.58, 22.92], [-15.65, 4.73, 22.92], [-17.88, 6.32, 22.92], [0.0, 4.68, 25.12], [-0.01, 1.63, 25.13], [-15.64, 3.14, 25.2], [-15.64, 1.66, 27.6], [-15.68, 4.67, 27.55], [-17.77, 6.33, 27.2], [-6.54, 5.24, 50.5], [-4.75, 4.19, 49.02], [-4.76, 6.29, 47.54], [-6.55, 5.21, 44.51], [-4.76, 4.16, 43.03], [-4.76, 6.27, 41.55], [-6.55, 5.21, 38.52], [-4.76, 4.16, 37.03], [-4.76, 6.27, 35.55], [-6.43, 5.1, 32.5], [-4.77, 4.1, 30.82], [-4.73, 6.28, 29.36], [-10.12, 5.24, 50.5], [-8.33, 4.19, 49.02], [-8.33, 6.29, 47.54], [-10.12, 5.21, 44.51], [-8.34, 4.16, 43.03], [-8.34, 6.27, 41.55], [-10.12, 5.21, 38.52], [-8.34, 4.16, 37.03], [-8.34, 6.27, 35.55], [-10.33, 5.09, 32.57], [-8.39, 4.11, 31.12], [-7.97, 6.22, 28.81], [-8.33, 2.08, 50.5], [-6.54, 1.02, 49.02], [-6.54, 3.13, 47.54], [-8.34, 2.05, 44.51], [-6.55, 1.0, 43.03], [-6.55, 3.1, 41.55], [-8.34, 2.05, 38.52], [-6.55, 1.0, 37.03], [-6.55, 3.1, 35.55], [-8.41, 2.04, 32.71], [-6.64, 0.97, 31.23], [-6.47, 3.06, 29.21], [-13.69, 5.24, 50.5], [-11.91, 4.19, 49.02], [-11.91, 6.29, 47.54], [-13.7, 5.21, 44.51], [-11.91, 4.16, 43.03], [-11.91, 6.27, 41.55], [-13.7, 5.21, 38.52], [-11.91, 4.16, 37.03], [-11.91, 6.27, 35.55], [-13.68, 5.19, 32.37], [-11.91, 4.09, 30.84], [-12.25, 0.03, 29.04], [-11.91, 2.08, 50.5], [-10.12, 1.02, 49.02], [-10.12, 3.13, 47.54], [-11.91, 2.05, 44.51], [-10.12, 1.0, 43.03], [-10.12, 3.1, 41.55], [-11.91, 2.05, 38.52], [-10.12, 1.0, 37.03], [-10.12, 3.1, 35.55], [-11.97, 2.07, 32.37], [-10.05, 0.88, 31.1], [-10.29, 3.29, 29.0], [-17.27, 5.24, 50.5], [-15.48, 4.19, 49.02], [-15.49, 6.29, 47.54], [-17.28, 5.21, 44.51], [-15.49, 4.16, 43.03], [-15.49, 6.27, 41.55], [-17.28, 5.21, 38.52], [-15.49, 4.16, 37.03], [-15.49, 6.27, 35.55], [-17.26, 5.2, 32.54], [-15.53, 4.1, 31.03], [-15.58, 6.31, 29.53], [-15.48, 2.08, 50.5], [-13.69, 1.02, 49.02], [-13.7, 3.13, 47.54], [-15.49, 2.05, 44.51], [-13.7, 1.0, 43.03], [-13.7, 3.1, 41.55], [-15.49, 2.05, 38.52], [-13.7, 1.0, 37.03], [-13.7, 3.1, 35.55], [-15.48, 2.04, 32.49], [-13.74, 0.99, 30.99], [-13.85, 3.12, 29.28], [-2.97, 5.24, 50.5], [-1.18, 4.19, 49.02], [-1.18, 6.29, 47.54], [-2.97, 5.21, 44.51], [-1.18, 4.16, 43.03], [-1.18, 6.27, 41.55], [-2.97, 5.21, 38.52], [-1.18, 4.16, 37.03], [-1.18, 6.27, 35.55], [-3.06, 5.05, 32.47], [-1.18, 4.11, 31.0], [-1.1, 0.06, 29.05], [-1.18, 2.08, 50.5], [-17.27, 1.02, 49.02], [-17.27, 3.13, 47.54], [-1.18, 2.05, 44.51], [-17.28, 1.0, 43.03], [-17.28, 3.1, 41.55], [-1.18, 2.05, 38.52], [-17.28, 1.0, 37.03], [-17.28, 3.1, 35.55], [-1.07, 2.12, 32.64], [-17.33, 0.97, 31.13], [-17.15, 3.14, 29.2], [-4.75, 2.08, 50.5], [-2.97, 1.02, 49.02], [-2.97, 3.13, 47.54], [-4.76, 2.05, 44.51], [-2.97, 1.0, 43.03], [-2.97, 3.1, 41.55], [-4.76, 2.05, 38.52], [-2.97, 1.0, 37.03], [-2.97, 3.1, 35.55], [-4.77, 2.13, 32.47], [-2.92, 0.95, 31.2], [-2.95, 3.17, 29.15]], "largest_force_eV_per_A": 0.044}, "notes_on_the_results": {"warnings": ["The joined cell has next to no gap in r²SCAN, so the offsets depend on how the states there are filled."]}, "run_times": ["structure search with the learned potential PET-MAD and D3 (240 atoms): 455 s on 16 vCPUs (AMD EPYC).", "r²SCAN+rVV10 potentials and edges of a bulk crystal in our DFT code, 2 runs (3 atoms): 4 to 5 s each on 16 vCPUs (AMD EPYC).", "HSE06 band edges of a bulk crystal in our DFT code, 2 runs (3 atoms): 7 s each on 16 vCPUs (AMD EPYC, Intel Xeon).", "r²SCAN+rVV10 relaxation of a slab in our DFT code, 3 runs (120 to 240 atoms): 96 to 1,464 s each on 16 vCPUs (AMD EPYC, Intel Xeon).", "r²SCAN+rVV10 single point of a slab in our DFT code, 3 runs (120 to 240 atoms): 97 to 494 s each on 16 vCPUs (AMD EPYC, Intel Xeon)."]}